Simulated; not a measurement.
{"property": "local vibrational modes of a defect", "host": "Hf₀.₅Zr₀.₅O₂ in hafnia's polar orthorhombic form, with Hf and Zr in alternate (001) planes", "formula": "HfZrO4", "defect": "Mg on a site of Hf", "symbol": "Mg_Hf", "charge": "-1", "space_group_of_the_host": "Pc", "series": ["Local modes of an atom on a site of Hf in Hf₀.₅Zr₀.₅O₂ in hafnia's polar orthorhombic form, with Hf and Zr in alternate (001) planes", "Local modes of Mg_Hf in Hf₀.₅Zr₀.₅O₂ in hafnia's polar orthorhombic form, with Hf and Zr in alternate (001) planes, by charge", "Local modes of Mg_Hf(-1) across hosts"], "method": "Every value is calculated by DFT, and not measured, in the plane-wave PAW program VASP 6.6.1, and is in the meta-GGA r²SCAN unless it's under another method's name. The cell has 96 sites, on the lattice of r²SCAN in our DFT code, with one mean-value k-point, a cutoff of 500 eV and the PAW files Hf_sv_GW, Mg, O_GW_new and Zr_sv_GW. Its charge has a uniform background, and its forces no correction for that. Each run began with a rough one in PBEsol, from neutral atoms, whose mismatch in charge can set off a BRMIX warning there. The form and spin that it starts from were the lowest at this charge in HSE06, in a search of many sites, shapes and spins in our DFT code, on an earlier build, in which this charge is stable for some Fermi levels. That leaves out states whose carrier spreads into the host's bands. Such a search misses a lower form in about 4% of cases. r²SCAN relaxed that start, and moved the light atom (Mg#1) by ±0.02 Å along three axes. The other force constants began as the perfect supercell's in r²SCAN, with guessed springs for new bonds. Those that a local mode needs were then calculated, by further moves along it, until at least 95% of it lay along calculated moves. That analysis is by our own code. To compare methods, the screened hybrid HSE06 and the GGAs PBEsol and RPBE were each set to relax the defect in that cell, and to move one light atom there along its stiffest axis. All keep that one lattice. Each method's own would change its values. There is no dispersion term, spin–orbit coupling, temperature or zero-point expansion of the lattice.", "lab_check": "For modes of heavier atoms, r²SCAN passed a check against 45 measured lines in semiconductors, with none in an oxide. It found no mode for one. Its harmonic values of the rest were 2.0% off on average and 9% at worst, and its changes between defects in one host were 8% off, with the right sign in 269 of the 270 that were over 3%. HSE06 was about 2% off, and PBEsol and RPBE 3 to 4% too low. Over both H and heavier atoms, 45 isotope shifts were 4.6% off. Most of the measured lines were read in abstracts, reviews and tables, and no mode in a gap of the host's bands was among them.", "known_error": "In 95 defects in oxides, nitrides and other crystals with wide gaps, a cell of about twice this size changed local modes by 0.5% on average and 2.6% at most, but for one that relaxed otherwise. A 2×2×2 k-mesh changed those of about 120 defects by 0.2% on average and 3% at most. Harder PAW files at 950 eV changed 115 defects' modes by 0.5% on average and 7% at most. Moving every atom changed three defects' by at most 0.2%. A mode near a band's edge can count as local in one cell and not in another, and one can be missed if it's weakly localised, above all in a gap, or if it lies mostly on a displaced neighbour. Under 1,000 cm⁻¹ HSE06's values, which come from its forces, are now and then rough. ", "definitions": "A local mode here lies outside the perfect crystal's phonon bands (over 1% above their top, or in a gap and 2.5% clear of them), and has at least 30% of its kinetic energy on the light atoms and their neighbours. The defect's other atoms may have modes of their own, which are given apart, and only where they were calculated and lie over 2% above the bands. The point group is that of the atoms within about 3 Å of the defect, to 0.05 Å. Modes that it makes degenerate are given as one, at their mean, since the cell's shape and its k-points can split them, and can lower the point group too. Wavenumbers are harmonic unless they're called anharmonic, and are for each element's commonest isotope. Whether a mode shows in infrared absorption or Raman scattering isn't calculated. A light atom's force constants and own wavenumbers are with every other atom held, along its three principal axes, and aren't lines of a spectrum. Its quartiles are those of the wavenumbers among which its kinetic energy along that axis is shared once all atoms move. Inside the host's bands these are rough, since they rest mostly on the perfect crystal's force constants, and are no sharp lines. A small v is a vacancy.", "notes": ["In the search this charge was stable over less than 0.15 eV of Fermi levels in HSE06, so it may not occur in equilibrium."], "structure_in_r²SCAN": {"shape": "One Mg lies on a 7-fold site of Hf, with 7 O at 2.08 to 2.48 Å.", "point_group": "C1", "atoms_Å": {"Mg#1": "0.000 0.000 0.000", "O#2": "-0.988 -1.622 -0.849", "O#3": "-1.493 0.944 1.123", "O#4": "0.448 -1.043 1.813", "O#5": "1.185 1.350 1.172", "O#6": "1.624 -1.107 -0.868", "O#7": "1.025 1.378 -1.400", "O#8": "-1.729 1.029 -1.459"}, "largest_force_left_eV/Å": 0.006}, "electrons_in_r²SCAN": {"net_spin_μB": 1, "moments_in_the_atoms'_spheres_μB": {"O#2": 0.61, "O#6": 0.09}, "least_gap_within_one_spin_at_the_k_point_eV": 0.77, "energies_of_other_net_spins_above_it_unrelaxed_eV": {"3 μB": 4.67}}, "top_of_the_host's_phonon_bands_in_r²SCAN": "784 cm⁻¹, from the force constants of a perfect cell of 144 sites. Those lack the long-range field of the longest longitudinal optical waves, which may lie higher, or in a gap. Without that field a gap among the optical bands can also close, and a mode in it then isn't listed.", "local_modes": "In r²SCAN none was found about Mg#1, whose motion is shared among the host's own modes, or only weakly localised.", "light_atoms_in_r²SCAN": [{"atom": "Mg#1", "neighbours_Å": {"O#2": 2.081, "O#3": 2.093, "O#4": 2.139, "O#5": 2.146, "O#6": 2.148, "O#7": 2.216, "O#8": 2.485}, "principal_axes": [{"axis": "0.07 0.76 0.65", "force_constant_eV/Å²": 9.99, "own_wavenumber_cm⁻¹": 337, "quartiles_cm⁻¹": [290, 330, 370]}, {"axis": "0.93 0.18 -0.31", "force_constant_eV/Å²": 7.14, "own_wavenumber_cm⁻¹": 285, "quartiles_cm⁻¹": [230, 270, 310]}, {"axis": "-0.35 0.63 -0.70", "force_constant_eV/Å²": 5.47, "own_wavenumber_cm⁻¹": 249, "quartiles_cm⁻¹": [180, 230, 260]}]}], "own_wavenumber_of_Mg#1_along_its_stiffest_axis": {"by_method_cm⁻¹": {"r²SCAN": 337, "HSE06": 335, "PBEsol": 305, "RPBE": 331}, "methods'_range_as_%_of_their_mean": 9.7}, "bonds_by_method_Å": {"mean from Mg#1 to O#2, O#3, O#4, O#5 and O#6": {"r²SCAN": 2.121, "HSE06": 2.124, "PBEsol": 2.143, "RPBE": 2.133}}, "host_crystal": {"primitive_cell_Å": ["0.0000 5.0511 0.0000", "-0.0077 0.0000 5.0781", "5.2654 0.0000 -0.0080"], "supercell_matrices": {"96 sites": [[0, 0, 2], [1, 2, 0], [-2, 0, 1]]}}, "run_times": ["r²SCAN relaxation, force constants and local modes, in VASP, in the small cell (96 atoms): 5,527 s on 16 vCPUs (AMD EPYC).", "HSE06 relaxation and displacements, in VASP, in the small cell (96 atoms): 10,966 s on 32 vCPUs (AMD EPYC).", "PBEsol relaxation and displacements, in VASP, in the small cell (96 atoms): 2,674 s on 16 vCPUs (AMD EPYC).", "RPBE relaxation and displacements, in VASP, in the small cell (96 atoms): 1,365 s on 16 vCPUs (AMD EPYC).", "r²SCAN single point at another spin, in VASP, in the small cell (96 atoms): 379 s on 16 vCPUs (Intel Xeon)."]}